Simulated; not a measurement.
{"series": "Solutes and the host's own atoms diffusing along the (10-11)[1-210] symmetric tilt boundary of Ti (hcp)", "what_changes": "the moving element", "about": "These values are gathered from the members' own records, and the series may have further members that aren't given here. A pair of members is compared in the methods that have both. The methods disagree on it if two put it in opposite orders, each by more than any stated margin, and it's otherwise too close to tell if one is within that margin. Signs are counted likewise. A percentage is null where the mean size is within the margin. Agreement between methods doesn't show that they're right.", "quantities": [{"quantity": "activation energy in the easiest direction, in eV", "methods_and_checks": ["r²SCAN forms and saddles in the DFT code, from a learned potential's search, with the other methods as single points on those structures, scaled to their own lattices. They're at 0 K, with one defect in a small periodic cell. Each activation energy counts from the lowest state in its own cell, so a boundary that binds the mover can have a higher one than the crystal and still carry more. H, B, C, N and O were made to travel only as interstitials. This sort missed its lab check, of activation energies in metals. Differences between guests in one metal were off by 0.41 eV, or 148% of their measured size. Differences between metals' self-diffusion were off by 0.50 eV, or 54% of their measured size. Most guests' measurements are of the triple product, which includes segregation, and were compared with the route's top over the guest in the perfect crystal. The median of three of our higher-energy boundaries stood for a polycrystal. Each was taken in its easiest direction, though a real polycrystal needs the harder ones too."], "members": [{"member": "H", "r²SCAN": 0.43, "PBEsol": 0.42, "RPBE": 0.37}, {"member": "N", "r²SCAN": 2.17, "PBEsol": 2.06, "RPBE": 2.0}, {"member": "O", "r²SCAN": 1.99, "PBEsol": 1.89, "RPBE": 1.73}, {"member": "Ti's own atoms", "r²SCAN": 1.71, "PBEsol": 1.59, "RPBE": 1.59}], "agreement": {"margin": 0.05, "all methods": {"on_each_member's_sign": {"agree": 4, "disagree": 0}, "on_each_pair's_order": {"agree": 6, "disagree": 0}}, "PBEsol against r²SCAN": {"on_each_member's_sign": {"agree": 4, "disagree": 0}, "on_each_pair's_order": {"agree": 6, "disagree": 0}, "mean_difference": -0.085, "mean_absolute_difference_as_percent_of_the_mean_size": 5.4, "mean_absolute_difference_in_changes_between_members_as_percent_of_their_mean_size": 6.2}, "RPBE against r²SCAN": {"on_each_member's_sign": {"agree": 4, "disagree": 0}, "on_each_pair's_order": {"agree": 6, "disagree": 0}, "mean_difference": -0.152, "mean_absolute_difference_as_percent_of_the_mean_size": 9.7, "mean_absolute_difference_in_changes_between_members_as_percent_of_their_mean_size": 11.8}}}, {"quantity": "segregation energy of the lowest state, in eV (negative where it's bound)", "methods_and_checks": ["r²SCAN forms and saddles in the DFT code, from a learned potential's search, with the other methods as single points on those structures, scaled to their own lattices. They're at 0 K, with one defect in a small periodic cell. Each activation energy counts from the lowest state in its own cell, so a boundary that binds the mover can have a higher one than the crystal and still carry more. H, B, C, N and O were made to travel only as interstitials. This sort missed its lab check, of activation energies in metals. Differences between guests in one metal were off by 0.41 eV, or 148% of their measured size. Differences between metals' self-diffusion were off by 0.50 eV, or 54% of their measured size. Most guests' measurements are of the triple product, which includes segregation, and were compared with the route's top over the guest in the perfect crystal. The median of three of our higher-energy boundaries stood for a polycrystal. Each was taken in its easiest direction, though a real polycrystal needs the harder ones too."], "members": [{"member": "H", "r²SCAN": -0.09, "PBEsol": -0.09, "RPBE": -0.09}, {"member": "N", "r²SCAN": -0.06, "PBEsol": -0.04, "RPBE": -0.05}, {"member": "O", "r²SCAN": -0.04, "PBEsol": -0.05, "RPBE": -0.04}], "agreement": {"margin": 0.05, "all methods": {"on_each_member's_sign": {"agree": 1, "disagree": 0, "too_close_to_tell": 2}, "on_each_pair's_order": {"agree": 0, "disagree": 0, "too_close_to_tell": 3}}, "PBEsol against r²SCAN": {"on_each_member's_sign": {"agree": 1, "disagree": 0, "too_close_to_tell": 2}, "on_each_pair's_order": {"agree": 0, "disagree": 0, "too_close_to_tell": 3}, "mean_difference": 0.00333, "mean_absolute_difference_as_percent_of_the_mean_size": 15.8, "mean_absolute_difference_in_changes_between_members_as_percent_of_their_mean_size": null}, "RPBE against r²SCAN": {"on_each_member's_sign": {"agree": 1, "disagree": 0, "too_close_to_tell": 2}, "on_each_pair's_order": {"agree": 0, "disagree": 0, "too_close_to_tell": 3}, "mean_difference": 0.00333, "mean_absolute_difference_as_percent_of_the_mean_size": 5.3, "mean_absolute_difference_in_changes_between_members_as_percent_of_their_mean_size": null}}}, {"quantity": "activation energy in the easiest direction less the perfect crystal's, in eV", "methods_and_checks": ["r²SCAN forms and saddles in the DFT code, from a learned potential's search, with the other methods as single points on those structures, scaled to their own lattices. They're at 0 K, with one defect in a small periodic cell. Each activation energy counts from the lowest state in its own cell, so a boundary that binds the mover can have a higher one than the crystal and still carry more. H, B, C, N and O were made to travel only as interstitials. This sort missed its lab check, of activation energies in metals. Differences between guests in one metal were off by 0.41 eV, or 148% of their measured size. Differences between metals' self-diffusion were off by 0.50 eV, or 54% of their measured size. Most guests' measurements are of the triple product, which includes segregation, and were compared with the route's top over the guest in the perfect crystal. The median of three of our higher-energy boundaries stood for a polycrystal. Each was taken in its easiest direction, though a real polycrystal needs the harder ones too."], "members": [{"member": "H", "r²SCAN": -0.12, "PBEsol": -0.12, "RPBE": -0.1}, {"member": "N", "r²SCAN": -0.34, "PBEsol": -0.32, "RPBE": -0.3}, {"member": "O", "r²SCAN": -0.26, "PBEsol": -0.31, "RPBE": -0.2}, {"member": "Ti's own atoms", "r²SCAN": -1.15, "PBEsol": -1.05, "RPBE": -1.09}], "agreement": {"margin": 0.05, "all methods": {"on_each_member's_sign": {"agree": 4, "disagree": 0}, "on_each_pair's_order": {"agree": 5, "disagree": 0, "too_close_to_tell": 1}}, "PBEsol against r²SCAN": {"on_each_member's_sign": {"agree": 4, "disagree": 0}, "on_each_pair's_order": {"agree": 5, "disagree": 0, "too_close_to_tell": 1}, "mean_difference": 0.0175, "mean_absolute_difference_as_percent_of_the_mean_size": 9.1, "mean_absolute_difference_in_changes_between_members_as_percent_of_their_mean_size": 14.8}, "RPBE against r²SCAN": {"on_each_member's_sign": {"agree": 4, "disagree": 0}, "on_each_pair's_order": {"agree": 6, "disagree": 0}, "mean_difference": 0.045, "mean_absolute_difference_as_percent_of_the_mean_size": 9.6, "mean_absolute_difference_in_changes_between_members_as_percent_of_their_mean_size": 4.4}}}, {"quantity": "activation energy of that mover's dilute flux in the easiest direction less the perfect crystal's, in eV (with the segregation energy counted)", "methods_and_checks": ["r²SCAN forms and saddles in the DFT code, from a learned potential's search, with the other methods as single points on those structures, scaled to their own lattices. They're at 0 K, with one defect in a small periodic cell. Each activation energy counts from the lowest state in its own cell, so a boundary that binds the mover can have a higher one than the crystal and still carry more. H, B, C, N and O were made to travel only as interstitials. This sort missed its lab check, of activation energies in metals. Differences between guests in one metal were off by 0.41 eV, or 148% of their measured size. Differences between metals' self-diffusion were off by 0.50 eV, or 54% of their measured size. Most guests' measurements are of the triple product, which includes segregation, and were compared with the route's top over the guest in the perfect crystal. The median of three of our higher-energy boundaries stood for a polycrystal. Each was taken in its easiest direction, though a real polycrystal needs the harder ones too."], "members": [{"member": "H", "r²SCAN": -0.2, "PBEsol": -0.21, "RPBE": -0.19}, {"member": "N", "r²SCAN": -0.4, "PBEsol": -0.36, "RPBE": -0.35}, {"member": "O", "r²SCAN": -0.31, "PBEsol": -0.36, "RPBE": -0.24}], "agreement": {"margin": 0.05, "all methods": {"on_each_member's_sign": {"agree": 3, "disagree": 0}, "on_each_pair's_order": {"agree": 1, "disagree": 0, "too_close_to_tell": 2}}, "PBEsol against r²SCAN": {"on_each_member's_sign": {"agree": 3, "disagree": 0}, "on_each_pair's_order": {"agree": 2, "disagree": 0, "too_close_to_tell": 1}, "mean_difference": -0.00667, "mean_absolute_difference_as_percent_of_the_mean_size": 11.0, "mean_absolute_difference_in_changes_between_members_as_percent_of_their_mean_size": 45.0}, "RPBE against r²SCAN": {"on_each_member's_sign": {"agree": 3, "disagree": 0}, "on_each_pair's_order": {"agree": 2, "disagree": 0, "too_close_to_tell": 1}, "mean_difference": 0.0433, "mean_absolute_difference_as_percent_of_the_mean_size": 14.3, "mean_absolute_difference_in_changes_between_members_as_percent_of_their_mean_size": 30.0}}}]}